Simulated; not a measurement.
{"series": "Thermal ALD on Ni(111) with SiH(CH3)3", "what_changes": "the metal's precursor", "about": "These values are gathered from the members' own records, and the series may have further members that aren't given here. A pair of members is compared in the methods that have both. The methods disagree on it if two put it in opposite orders, each by more than any stated margin, and it's otherwise too close to tell if one is within that margin. Signs are counted likewise. A percentage is null where the mean size is within the margin. Agreement between methods doesn't show that they're right.", "quantities": [{"quantity": "the lowest temperature at which the precursor by itself goes on depositing its metal, or a carbide, nitride, oxide or phosphide of it, in K", "methods_and_checks": ["Our own mean-field simulations of thermal ALD on one face of the film, every 25 °C from 50 to 650 °C, with rate constants from plane-wave DFT: rev-vdW-DF2's structures and vibrations, and each functional's single points. Doses are 10 Pa of the precursor for 2 s and 100 Pa of each co-reactant for 10 s. optB88-vdW is close kin to rev-vdW-DF2, and RPBE has no dispersion, which can give a molecule a false barrier to landing. The model has only the film's own surface and buries free carbon only where a quantity says so, so it can miss the decomposition that ends a real window. It assumes that by-products never return, so that an uphill cycle can run, that a dose of Si or B limits itself, and that just one layer of a compound film can react in a cycle, and mixes freely. It also assumes that H and a co-reactant's own species don't crowd the precursor's, though in DFT's layers they do. Many windows rest on that, so a note gives rev-vdW-DF2's value with shared crowding where it differs. Each cycle has its own list of steps, whose choice can change a carbon-bearing precursor's growth hundreds of times, and decide whether there is any. A full layer can jam, since a step's products need their whole size in it, which can give a false lack of growth. Growth can be very sensitive to those sizes: making one residue 7% smaller cut one cycle's a hundredfold, and giving fragments that differ only in H their own sizes, in place of one, moved some onsets by over 200 K, in several functionals alike. Growth counts as the film's where it's near its composition, the precursor doesn't go on depositing with its residues, and no one foreign solid stays favoured, with over one atom a nm² of its foreign elements on the face, through all the doses (in unlimited growth, the precursor's) of the last cycle, or of most of the last ones where they swing. One usually is after some dose, so a real film may be impure. Growth doesn't count as self-limited where a longer dose of the precursor, or of a co-reactant with Al or Zn, was found to raise the deposit steeply, to several layers. All four functionals put every checked deposition from a halide, a carbonyl or RuO4 too far uphill, by about half of its enthalpy's mean size, so a lack of growth, or etching, may be false even where they agree. This model missed our pass mark against published processes (70% of each outcome right, and temperatures within 50 K, better than guessing their median and 75% in order). So did an earlier version, whose cases guided its changes. It ran at its own doses, on flat faces, and is fitted to no case, but wasn't built blind to any. Growth counted, self-limited or not, at any temperature that the paper tried, unless one foreign solid stayed favoured. The figures are rev-vdW-DF2's. Its new cases are too few for a pass. Of 6 processes that grew the metal, it grew it in 3, but all of those are just old cases with one more dose. In 6 that grew an oxide or a nitride, it grew no metal, but nothing else either. For 7 precursors, its temperatures of decomposition were a mean 219 K from the published ones (42% of the absolute temperature; +162 K with its sign), or 120 K (23%; +40 K) if their carbon can become graphite, against 85 K for guessing their median. Many of the published ones are only upper bounds, and one is disputed. On the old cases, which are no test of the changes, it grew the metal in 19 of the 24 that did (RPBE in 4, and rev-vdW-DF2 in 2 if every adsorbate crowds every other), and wrongly in 3 of the 11 that didn't. It was off by 78 K (16%; +58 K) in 18 lowest reported temperatures of growth, against 47 K for guessing, and by 267 K (50%; +255 K) in 8 of decomposition, or 126 K (24%; +37 K) with graphite, against 86 K. Temperatures outside 50 to 650 °C count as those ends, and without graphite 9 of the 15 precursors didn't decompose below 650 °C. Most of the processes that grew the metal burn the ligands of Ru, Rh or Ir, and none confirms the model's growth from a chloride, or of a silicide or an aluminide. The model also missed our pass mark on published processes for Co, Cu, Ni, Pt, W and four nitrides, with no silicide or aluminide among them. They were listed beforehand, but the model was then changed after runs on closely related cycles, and a few weren't calculated. In rev-vdW-DF2 it grew the metal in 13 of 15 that did (7 if every adsorbate crowds every other, and 4 in RPBE), though two of those were only a Cu precursor's own decomposition. The count stayed at 13 until more of nitrogen's steps were added, which made it 14, but that came after these results had been seen, so the gain is no test. It grew the metal in just 2 of 12 more that had been set aside as poorer tests. It grew a conducting nitride in 2 of 10 that did, and only from 450 °C. Of 28 that gave an oxide, another nitride or nothing, it wrongly grew the conductor in 11 (4 with that crowding), and nothing in 14. With O₂ or O₃ as the only co-reactant, all 12 processes of Co, Cu, Ni and W really gave oxides, but it gave the metal in 7. It was off by a mean 122 K (23% of the absolute temperature; +89 K with its sign) in 11 lowest reported temperatures of growth, most of all on the nitrides, against 79 K for guessing their median. In 11 temperatures of decomposition, many only bounds and none on Cu or Ni, it was off by 264 K (51%; +264 K), or 135 K (26%; +84 K) with graphite, against 66 K. Those figures count as 650 °C the 2 that didn't grow below that, and the 7 that didn't decompose (1 with graphite)."], "members": [{"member": "Ni(Me-amd)2", "note": "No temperature can be given in rev-vdW-DF2, r²SCAN+rVV10, optB88-vdW and RPBE. The precursor's carbon has no sink in the model's main runs, so any that stays shuts the face, and limits the growth by assumption. A lack of deposition by the precursor alone, or a window's upper end, is therefore no sign that it's stable. In the other limit, if its carbon can also become graphite with no barrier, which may be too easy, the precursor alone first goes on depositing at 300 °C in rev-vdW-DF2. Only bare C atoms and chains become graphite, so any other fragments can jam the face, and delay that by over 100 K."}, {"member": "Ni(acac)2", "note": "No temperature can be given in rev-vdW-DF2, r²SCAN+rVV10, optB88-vdW and RPBE. With no Hubbard U, rev-vdW-DF2 forms NiO from its elements with a static energy of -1.50 eV, 40% less in size than r²SCAN+rVV10's -2.51, so it may miss an oxide. The precursor's carbon has no sink in the model's main runs, so any that stays shuts the face, and limits the growth by assumption. A lack of deposition by the precursor alone, or a window's upper end, is therefore no sign that it's stable. In the other limit, if its carbon can also become graphite with no barrier, which may be too easy, the precursor alone first goes on depositing at 225 °C in rev-vdW-DF2. Only bare C atoms and chains become graphite, so any other fragments can jam the face, and delay that by over 100 K."}, {"member": "Ni(dmap)2", "note": "No temperature can be given in r²SCAN+rVV10 and RPBE. With shared crowding, 473 K. With no Hubbard U, rev-vdW-DF2 forms NiO from its elements with a static energy of -1.50 eV, 40% less in size than r²SCAN+rVV10's -2.51, so it may miss an oxide. The precursor's carbon has no sink in the model's main runs, so any that stays shuts the face, and limits the growth by assumption. A lack of deposition by the precursor alone, or a window's upper end, is therefore no sign that it's stable. In the other limit, if its carbon can also become graphite with no barrier, which may be too easy, the precursor alone first goes on depositing at 150 °C in rev-vdW-DF2. Only bare C atoms and chains become graphite, so any other fragments can jam the face, and delay that by over 100 K.", "rev-vdW-DF2": 448.0, "optB88-vdW": 448.0}, {"member": "Ni(tmeda)Cl2", "note": "No temperature can be given in r²SCAN+rVV10. With shared crowding, 798 K. The precursor's carbon has no sink in the model's main runs, so any that stays shuts the face, and limits the growth by assumption. A lack of deposition by the precursor alone, or a window's upper end, is therefore no sign that it's stable. In the other limit, if its carbon can also become graphite with no barrier, which may be too easy, the precursor alone first goes on depositing at 500 °C in rev-vdW-DF2. Only bare C atoms and chains become graphite, so any other fragments can jam the face, and delay that by over 100 K. Each functional takes free Ni(tmeda)Cl2 at its own lowest spin, with 0 unpaired electrons in rev-vdW-DF2, but 2 in r²SCAN+rVV10 and 2 in RPBE. On the face they all began from rev-vdW-DF2's spin, so one that favours another may bind it too weakly, by up to several tenths of an eV.", "rev-vdW-DF2": 773.0, "optB88-vdW": 823.0, "RPBE": 623.0}, {"member": "NiCl2", "note": "For this halide the functionals may err downhill. rev-vdW-DF2's enthalpy of NiCl2(g) → Ni(s) + Cl2(g) at 25 °C is 0.29 eV, 63% under CCSD(T)'s 0.78 (which uses the metal's measured sublimation), and optB88-vdW's is near it. So their growth, above all by the precursor alone, may be false or begin too cold. In rev-vdW-DF2 NiCl2's dose is over 10,000 times its vapour pressure at 50 to 275 °C, so it would probably just condense there. The model doesn't let it, so any growth there may be false.", "rev-vdW-DF2": 598.0, "r²SCAN+rVV10": 923.0, "optB88-vdW": 623.0, "RPBE": 923.0}], "agreement": {"margin": 25.0, "all methods but RPBE": {"on_each_member's_sign": {"agree": 3, "disagree": 0}, "on_each_pair's_order": {"agree": 3, "disagree": 0}}, "all methods": {"on_each_member's_sign": {"agree": 3, "disagree": 0}, "on_each_pair's_order": {"agree": 2, "disagree": 1}}, "optB88-vdW against rev-vdW-DF2": {"on_each_member's_sign": {"agree": 3, "disagree": 0}, "on_each_pair's_order": {"agree": 3, "disagree": 0}, "mean_difference": 25.0, "mean_absolute_difference_as_percent_of_the_mean_size": 4.1, "mean_absolute_difference_in_changes_between_members_as_percent_of_their_mean_size": 15.4}, "RPBE against rev-vdW-DF2": {"on_each_member's_sign": {"agree": 2, "disagree": 0}, "on_each_pair's_order": {"agree": 0, "disagree": 1}, "mean_difference": 87.5, "mean_absolute_difference_as_percent_of_the_mean_size": 34.6, "mean_absolute_difference_in_changes_between_members_as_percent_of_their_mean_size": 271.4}}}, {"quantity": "the lowest temperature at which one dose of the precursor by itself leaves a C atom a nm² in broken ligands, in K", "methods_and_checks": ["Our own mean-field simulations of thermal ALD on one face of the film, every 25 °C from 50 to 650 °C, with rate constants from plane-wave DFT: rev-vdW-DF2's structures and vibrations, and each functional's single points. Doses are 10 Pa of the precursor for 2 s and 100 Pa of each co-reactant for 10 s. optB88-vdW is close kin to rev-vdW-DF2, and RPBE has no dispersion, which can give a molecule a false barrier to landing. The model has only the film's own surface and buries free carbon only where a quantity says so, so it can miss the decomposition that ends a real window. It assumes that by-products never return, so that an uphill cycle can run, that a dose of Si or B limits itself, and that just one layer of a compound film can react in a cycle, and mixes freely. It also assumes that H and a co-reactant's own species don't crowd the precursor's, though in DFT's layers they do. Many windows rest on that, so a note gives rev-vdW-DF2's value with shared crowding where it differs. Each cycle has its own list of steps, whose choice can change a carbon-bearing precursor's growth hundreds of times, and decide whether there is any. A full layer can jam, since a step's products need their whole size in it, which can give a false lack of growth. Growth can be very sensitive to those sizes: making one residue 7% smaller cut one cycle's a hundredfold, and giving fragments that differ only in H their own sizes, in place of one, moved some onsets by over 200 K, in several functionals alike. Growth counts as the film's where it's near its composition, the precursor doesn't go on depositing with its residues, and no one foreign solid stays favoured, with over one atom a nm² of its foreign elements on the face, through all the doses (in unlimited growth, the precursor's) of the last cycle, or of most of the last ones where they swing. One usually is after some dose, so a real film may be impure. Growth doesn't count as self-limited where a longer dose of the precursor, or of a co-reactant with Al or Zn, was found to raise the deposit steeply, to several layers. All four functionals put every checked deposition from a halide, a carbonyl or RuO4 too far uphill, by about half of its enthalpy's mean size, so a lack of growth, or etching, may be false even where they agree. This model missed our pass mark against published processes (70% of each outcome right, and temperatures within 50 K, better than guessing their median and 75% in order). So did an earlier version, whose cases guided its changes. It ran at its own doses, on flat faces, and is fitted to no case, but wasn't built blind to any. Growth counted, self-limited or not, at any temperature that the paper tried, unless one foreign solid stayed favoured. The figures are rev-vdW-DF2's. Its new cases are too few for a pass. Of 6 processes that grew the metal, it grew it in 3, but all of those are just old cases with one more dose. In 6 that grew an oxide or a nitride, it grew no metal, but nothing else either. For 7 precursors, its temperatures of decomposition were a mean 219 K from the published ones (42% of the absolute temperature; +162 K with its sign), or 120 K (23%; +40 K) if their carbon can become graphite, against 85 K for guessing their median. Many of the published ones are only upper bounds, and one is disputed. On the old cases, which are no test of the changes, it grew the metal in 19 of the 24 that did (RPBE in 4, and rev-vdW-DF2 in 2 if every adsorbate crowds every other), and wrongly in 3 of the 11 that didn't. It was off by 78 K (16%; +58 K) in 18 lowest reported temperatures of growth, against 47 K for guessing, and by 267 K (50%; +255 K) in 8 of decomposition, or 126 K (24%; +37 K) with graphite, against 86 K. Temperatures outside 50 to 650 °C count as those ends, and without graphite 9 of the 15 precursors didn't decompose below 650 °C. Most of the processes that grew the metal burn the ligands of Ru, Rh or Ir, and none confirms the model's growth from a chloride, or of a silicide or an aluminide. The model also missed our pass mark on published processes for Co, Cu, Ni, Pt, W and four nitrides, with no silicide or aluminide among them. They were listed beforehand, but the model was then changed after runs on closely related cycles, and a few weren't calculated. In rev-vdW-DF2 it grew the metal in 13 of 15 that did (7 if every adsorbate crowds every other, and 4 in RPBE), though two of those were only a Cu precursor's own decomposition. The count stayed at 13 until more of nitrogen's steps were added, which made it 14, but that came after these results had been seen, so the gain is no test. It grew the metal in just 2 of 12 more that had been set aside as poorer tests. It grew a conducting nitride in 2 of 10 that did, and only from 450 °C. Of 28 that gave an oxide, another nitride or nothing, it wrongly grew the conductor in 11 (4 with that crowding), and nothing in 14. With O₂ or O₃ as the only co-reactant, all 12 processes of Co, Cu, Ni and W really gave oxides, but it gave the metal in 7. It was off by a mean 122 K (23% of the absolute temperature; +89 K with its sign) in 11 lowest reported temperatures of growth, most of all on the nitrides, against 79 K for guessing their median. In 11 temperatures of decomposition, many only bounds and none on Cu or Ni, it was off by 264 K (51%; +264 K), or 135 K (26%; +84 K) with graphite, against 66 K. Those figures count as 650 °C the 2 that didn't grow below that, and the 7 that didn't decompose (1 with graphite)."], "members": [{"member": "Ni(Me-amd)2", "note": "None up to 923 K in RPBE. Perhaps lower in rev-vdW-DF2, r²SCAN+rVV10 and optB88-vdW. The precursor's carbon has no sink in the model's main runs, so any that stays shuts the face, and limits the growth by assumption. A lack of deposition by the precursor alone, or a window's upper end, is therefore no sign that it's stable. In the other limit, if its carbon can also become graphite with no barrier, which may be too easy, the precursor alone first goes on depositing at 300 °C in rev-vdW-DF2. Only bare C atoms and chains become graphite, so any other fragments can jam the face, and delay that by over 100 K.", "rev-vdW-DF2": 323.0, "r²SCAN+rVV10": 323.0, "optB88-vdW": 323.0}, {"member": "Ni(acac)2", "note": "None up to 923 K in RPBE. Perhaps lower in rev-vdW-DF2, r²SCAN+rVV10 and optB88-vdW. With no Hubbard U, rev-vdW-DF2 forms NiO from its elements with a static energy of -1.50 eV, 40% less in size than r²SCAN+rVV10's -2.51, so it may miss an oxide. The precursor's carbon has no sink in the model's main runs, so any that stays shuts the face, and limits the growth by assumption. A lack of deposition by the precursor alone, or a window's upper end, is therefore no sign that it's stable. In the other limit, if its carbon can also become graphite with no barrier, which may be too easy, the precursor alone first goes on depositing at 225 °C in rev-vdW-DF2. Only bare C atoms and chains become graphite, so any other fragments can jam the face, and delay that by over 100 K.", "rev-vdW-DF2": 323.0, "r²SCAN+rVV10": 323.0, "optB88-vdW": 323.0}, {"member": "Ni(dmap)2", "note": "None up to 923 K in RPBE. Perhaps lower in rev-vdW-DF2, r²SCAN+rVV10 and optB88-vdW. With no Hubbard U, rev-vdW-DF2 forms NiO from its elements with a static energy of -1.50 eV, 40% less in size than r²SCAN+rVV10's -2.51, so it may miss an oxide. The precursor's carbon has no sink in the model's main runs, so any that stays shuts the face, and limits the growth by assumption. A lack of deposition by the precursor alone, or a window's upper end, is therefore no sign that it's stable. In the other limit, if its carbon can also become graphite with no barrier, which may be too easy, the precursor alone first goes on depositing at 150 °C in rev-vdW-DF2. Only bare C atoms and chains become graphite, so any other fragments can jam the face, and delay that by over 100 K.", "rev-vdW-DF2": 323.0, "r²SCAN+rVV10": 323.0, "optB88-vdW": 323.0}, {"member": "Ni(tmeda)Cl2", "note": "With shared crowding, 723 K. The precursor's carbon has no sink in the model's main runs, so any that stays shuts the face, and limits the growth by assumption. A lack of deposition by the precursor alone, or a window's upper end, is therefore no sign that it's stable. In the other limit, if its carbon can also become graphite with no barrier, which may be too easy, the precursor alone first goes on depositing at 500 °C in rev-vdW-DF2. Only bare C atoms and chains become graphite, so any other fragments can jam the face, and delay that by over 100 K. Each functional takes free Ni(tmeda)Cl2 at its own lowest spin, with 0 unpaired electrons in rev-vdW-DF2, but 2 in r²SCAN+rVV10 and 2 in RPBE. On the face they all began from rev-vdW-DF2's spin, so one that favours another may bind it too weakly, by up to several tenths of an eV.", "rev-vdW-DF2": 698.0, "r²SCAN+rVV10": 773.0, "optB88-vdW": 748.0, "RPBE": 423.0}], "agreement": {"margin": 25.0, "all methods but RPBE": {"on_each_member's_sign": {"agree": 4, "disagree": 0}, "on_each_pair's_order": {"agree": 3, "disagree": 0, "too_close_to_tell": 3}}, "all methods": {"on_each_member's_sign": {"agree": 4, "disagree": 0}, "on_each_pair's_order": {"agree": 3, "disagree": 0, "too_close_to_tell": 3}}, "r²SCAN+rVV10 against rev-vdW-DF2": {"on_each_member's_sign": {"agree": 4, "disagree": 0}, "on_each_pair's_order": {"agree": 3, "disagree": 0, "too_close_to_tell": 3}, "mean_difference": 18.8, "mean_absolute_difference_as_percent_of_the_mean_size": 4.5, "mean_absolute_difference_in_changes_between_members_as_percent_of_their_mean_size": 20.0}, "optB88-vdW against rev-vdW-DF2": {"on_each_member's_sign": {"agree": 4, "disagree": 0}, "on_each_pair's_order": {"agree": 3, "disagree": 0, "too_close_to_tell": 3}, "mean_difference": 12.5, "mean_absolute_difference_as_percent_of_the_mean_size": 3.0, "mean_absolute_difference_in_changes_between_members_as_percent_of_their_mean_size": 13.3}}}, {"quantity": "the lowest temperature at which the precursor by itself goes on depositing if its carbon can also become graphite with no barrier, in K", "methods_and_checks": ["Our own mean-field simulations of thermal ALD on one face of the film, every 25 °C from 50 to 650 °C, with rate constants from plane-wave DFT: rev-vdW-DF2's structures and vibrations, and each functional's single points. Doses are 10 Pa of the precursor for 2 s and 100 Pa of each co-reactant for 10 s. optB88-vdW is close kin to rev-vdW-DF2, and RPBE has no dispersion, which can give a molecule a false barrier to landing. The model has only the film's own surface and buries free carbon only where a quantity says so, so it can miss the decomposition that ends a real window. It assumes that by-products never return, so that an uphill cycle can run, that a dose of Si or B limits itself, and that just one layer of a compound film can react in a cycle, and mixes freely. It also assumes that H and a co-reactant's own species don't crowd the precursor's, though in DFT's layers they do. Many windows rest on that, so a note gives rev-vdW-DF2's value with shared crowding where it differs. Each cycle has its own list of steps, whose choice can change a carbon-bearing precursor's growth hundreds of times, and decide whether there is any. A full layer can jam, since a step's products need their whole size in it, which can give a false lack of growth. Growth can be very sensitive to those sizes: making one residue 7% smaller cut one cycle's a hundredfold, and giving fragments that differ only in H their own sizes, in place of one, moved some onsets by over 200 K, in several functionals alike. Growth counts as the film's where it's near its composition, the precursor doesn't go on depositing with its residues, and no one foreign solid stays favoured, with over one atom a nm² of its foreign elements on the face, through all the doses (in unlimited growth, the precursor's) of the last cycle, or of most of the last ones where they swing. One usually is after some dose, so a real film may be impure. Growth doesn't count as self-limited where a longer dose of the precursor, or of a co-reactant with Al or Zn, was found to raise the deposit steeply, to several layers. All four functionals put every checked deposition from a halide, a carbonyl or RuO4 too far uphill, by about half of its enthalpy's mean size, so a lack of growth, or etching, may be false even where they agree. This model missed our pass mark against published processes (70% of each outcome right, and temperatures within 50 K, better than guessing their median and 75% in order). So did an earlier version, whose cases guided its changes. It ran at its own doses, on flat faces, and is fitted to no case, but wasn't built blind to any. Growth counted, self-limited or not, at any temperature that the paper tried, unless one foreign solid stayed favoured. The figures are rev-vdW-DF2's. Its new cases are too few for a pass. Of 6 processes that grew the metal, it grew it in 3, but all of those are just old cases with one more dose. In 6 that grew an oxide or a nitride, it grew no metal, but nothing else either. For 7 precursors, its temperatures of decomposition were a mean 219 K from the published ones (42% of the absolute temperature; +162 K with its sign), or 120 K (23%; +40 K) if their carbon can become graphite, against 85 K for guessing their median. Many of the published ones are only upper bounds, and one is disputed. On the old cases, which are no test of the changes, it grew the metal in 19 of the 24 that did (RPBE in 4, and rev-vdW-DF2 in 2 if every adsorbate crowds every other), and wrongly in 3 of the 11 that didn't. It was off by 78 K (16%; +58 K) in 18 lowest reported temperatures of growth, against 47 K for guessing, and by 267 K (50%; +255 K) in 8 of decomposition, or 126 K (24%; +37 K) with graphite, against 86 K. Temperatures outside 50 to 650 °C count as those ends, and without graphite 9 of the 15 precursors didn't decompose below 650 °C. Most of the processes that grew the metal burn the ligands of Ru, Rh or Ir, and none confirms the model's growth from a chloride, or of a silicide or an aluminide. The model also missed our pass mark on published processes for Co, Cu, Ni, Pt, W and four nitrides, with no silicide or aluminide among them. They were listed beforehand, but the model was then changed after runs on closely related cycles, and a few weren't calculated. In rev-vdW-DF2 it grew the metal in 13 of 15 that did (7 if every adsorbate crowds every other, and 4 in RPBE), though two of those were only a Cu precursor's own decomposition. The count stayed at 13 until more of nitrogen's steps were added, which made it 14, but that came after these results had been seen, so the gain is no test. It grew the metal in just 2 of 12 more that had been set aside as poorer tests. It grew a conducting nitride in 2 of 10 that did, and only from 450 °C. Of 28 that gave an oxide, another nitride or nothing, it wrongly grew the conductor in 11 (4 with that crowding), and nothing in 14. With O₂ or O₃ as the only co-reactant, all 12 processes of Co, Cu, Ni and W really gave oxides, but it gave the metal in 7. It was off by a mean 122 K (23% of the absolute temperature; +89 K with its sign) in 11 lowest reported temperatures of growth, most of all on the nitrides, against 79 K for guessing their median. In 11 temperatures of decomposition, many only bounds and none on Cu or Ni, it was off by 264 K (51%; +264 K), or 135 K (26%; +84 K) with graphite, against 66 K. Those figures count as 650 °C the 2 that didn't grow below that, and the 7 that didn't decompose (1 with graphite)."], "members": [{"member": "Ni(Me-amd)2", "note": "No temperature can be given in RPBE. The precursor's carbon has no sink in the model's main runs, so any that stays shuts the face, and limits the growth by assumption. A lack of deposition by the precursor alone, or a window's upper end, is therefore no sign that it's stable. In the other limit, if its carbon can also become graphite with no barrier, which may be too easy, the precursor alone first goes on depositing at 300 °C in rev-vdW-DF2. Only bare C atoms and chains become graphite, so any other fragments can jam the face, and delay that by over 100 K.", "rev-vdW-DF2": 573.0, "r²SCAN+rVV10": 573.0, "optB88-vdW": 573.0}, {"member": "Ni(acac)2", "note": "No temperature can be given in RPBE. With no Hubbard U, rev-vdW-DF2 forms NiO from its elements with a static energy of -1.50 eV, 40% less in size than r²SCAN+rVV10's -2.51, so it may miss an oxide. The precursor's carbon has no sink in the model's main runs, so any that stays shuts the face, and limits the growth by assumption. A lack of deposition by the precursor alone, or a window's upper end, is therefore no sign that it's stable. In the other limit, if its carbon can also become graphite with no barrier, which may be too easy, the precursor alone first goes on depositing at 225 °C in rev-vdW-DF2. Only bare C atoms and chains become graphite, so any other fragments can jam the face, and delay that by over 100 K.", "rev-vdW-DF2": 498.0, "r²SCAN+rVV10": 473.0, "optB88-vdW": 473.0}, {"member": "Ni(dmap)2", "note": "No temperature can be given in RPBE. With shared crowding, 448 K. With no Hubbard U, rev-vdW-DF2 forms NiO from its elements with a static energy of -1.50 eV, 40% less in size than r²SCAN+rVV10's -2.51, so it may miss an oxide. The precursor's carbon has no sink in the model's main runs, so any that stays shuts the face, and limits the growth by assumption. A lack of deposition by the precursor alone, or a window's upper end, is therefore no sign that it's stable. In the other limit, if its carbon can also become graphite with no barrier, which may be too easy, the precursor alone first goes on depositing at 150 °C in rev-vdW-DF2. Only bare C atoms and chains become graphite, so any other fragments can jam the face, and delay that by over 100 K.", "rev-vdW-DF2": 423.0, "r²SCAN+rVV10": 448.0, "optB88-vdW": 423.0}, {"member": "Ni(tmeda)Cl2", "note": "With shared crowding, 798 K. The precursor's carbon has no sink in the model's main runs, so any that stays shuts the face, and limits the growth by assumption. A lack of deposition by the precursor alone, or a window's upper end, is therefore no sign that it's stable. In the other limit, if its carbon can also become graphite with no barrier, which may be too easy, the precursor alone first goes on depositing at 500 °C in rev-vdW-DF2. Only bare C atoms and chains become graphite, so any other fragments can jam the face, and delay that by over 100 K. Each functional takes free Ni(tmeda)Cl2 at its own lowest spin, with 0 unpaired electrons in rev-vdW-DF2, but 2 in r²SCAN+rVV10 and 2 in RPBE. On the face they all began from rev-vdW-DF2's spin, so one that favours another may bind it too weakly, by up to several tenths of an eV.", "rev-vdW-DF2": 773.0, "r²SCAN+rVV10": 898.0, "optB88-vdW": 773.0, "RPBE": 598.0}], "agreement": {"margin": 25.0, "all methods but RPBE": {"on_each_member's_sign": {"agree": 4, "disagree": 0}, "on_each_pair's_order": {"agree": 5, "disagree": 0, "too_close_to_tell": 1}}, "all methods": {"on_each_member's_sign": {"agree": 4, "disagree": 0}, "on_each_pair's_order": {"agree": 5, "disagree": 0, "too_close_to_tell": 1}}, "r²SCAN+rVV10 against rev-vdW-DF2": {"on_each_member's_sign": {"agree": 4, "disagree": 0}, "on_each_pair's_order": {"agree": 5, "disagree": 0, "too_close_to_tell": 1}, "mean_difference": 31.2, "mean_absolute_difference_as_percent_of_the_mean_size": 7.7, "mean_absolute_difference_in_changes_between_members_as_percent_of_their_mean_size": 42.2}, "optB88-vdW against rev-vdW-DF2": {"on_each_member's_sign": {"agree": 4, "disagree": 0}, "on_each_pair's_order": {"agree": 6, "disagree": 0}, "mean_difference": -6.25, "mean_absolute_difference_as_percent_of_the_mean_size": 1.1, "mean_absolute_difference_in_changes_between_members_as_percent_of_their_mean_size": 6.7}}}, {"quantity": "the width of the film's window of self-limited growth up to 400 °C, in K (25 for each temperature in it)", "methods_and_checks": ["Our own mean-field simulations of thermal ALD on one face of the film, every 25 °C from 50 to 650 °C, with rate constants from plane-wave DFT: rev-vdW-DF2's structures and vibrations, and each functional's single points. Doses are 10 Pa of the precursor for 2 s and 100 Pa of each co-reactant for 10 s. optB88-vdW is close kin to rev-vdW-DF2, and RPBE has no dispersion, which can give a molecule a false barrier to landing. The model has only the film's own surface and buries free carbon only where a quantity says so, so it can miss the decomposition that ends a real window. It assumes that by-products never return, so that an uphill cycle can run, that a dose of Si or B limits itself, and that just one layer of a compound film can react in a cycle, and mixes freely. It also assumes that H and a co-reactant's own species don't crowd the precursor's, though in DFT's layers they do. Many windows rest on that, so a note gives rev-vdW-DF2's value with shared crowding where it differs. Each cycle has its own list of steps, whose choice can change a carbon-bearing precursor's growth hundreds of times, and decide whether there is any. A full layer can jam, since a step's products need their whole size in it, which can give a false lack of growth. Growth can be very sensitive to those sizes: making one residue 7% smaller cut one cycle's a hundredfold, and giving fragments that differ only in H their own sizes, in place of one, moved some onsets by over 200 K, in several functionals alike. Growth counts as the film's where it's near its composition, the precursor doesn't go on depositing with its residues, and no one foreign solid stays favoured, with over one atom a nm² of its foreign elements on the face, through all the doses (in unlimited growth, the precursor's) of the last cycle, or of most of the last ones where they swing. One usually is after some dose, so a real film may be impure. Growth doesn't count as self-limited where a longer dose of the precursor, or of a co-reactant with Al or Zn, was found to raise the deposit steeply, to several layers. All four functionals put every checked deposition from a halide, a carbonyl or RuO4 too far uphill, by about half of its enthalpy's mean size, so a lack of growth, or etching, may be false even where they agree. This model missed our pass mark against published processes (70% of each outcome right, and temperatures within 50 K, better than guessing their median and 75% in order). So did an earlier version, whose cases guided its changes. It ran at its own doses, on flat faces, and is fitted to no case, but wasn't built blind to any. Growth counted, self-limited or not, at any temperature that the paper tried, unless one foreign solid stayed favoured. The figures are rev-vdW-DF2's. Its new cases are too few for a pass. Of 6 processes that grew the metal, it grew it in 3, but all of those are just old cases with one more dose. In 6 that grew an oxide or a nitride, it grew no metal, but nothing else either. For 7 precursors, its temperatures of decomposition were a mean 219 K from the published ones (42% of the absolute temperature; +162 K with its sign), or 120 K (23%; +40 K) if their carbon can become graphite, against 85 K for guessing their median. Many of the published ones are only upper bounds, and one is disputed. On the old cases, which are no test of the changes, it grew the metal in 19 of the 24 that did (RPBE in 4, and rev-vdW-DF2 in 2 if every adsorbate crowds every other), and wrongly in 3 of the 11 that didn't. It was off by 78 K (16%; +58 K) in 18 lowest reported temperatures of growth, against 47 K for guessing, and by 267 K (50%; +255 K) in 8 of decomposition, or 126 K (24%; +37 K) with graphite, against 86 K. Temperatures outside 50 to 650 °C count as those ends, and without graphite 9 of the 15 precursors didn't decompose below 650 °C. Most of the processes that grew the metal burn the ligands of Ru, Rh or Ir, and none confirms the model's growth from a chloride, or of a silicide or an aluminide. The model also missed our pass mark on published processes for Co, Cu, Ni, Pt, W and four nitrides, with no silicide or aluminide among them. They were listed beforehand, but the model was then changed after runs on closely related cycles, and a few weren't calculated. In rev-vdW-DF2 it grew the metal in 13 of 15 that did (7 if every adsorbate crowds every other, and 4 in RPBE), though two of those were only a Cu precursor's own decomposition. The count stayed at 13 until more of nitrogen's steps were added, which made it 14, but that came after these results had been seen, so the gain is no test. It grew the metal in just 2 of 12 more that had been set aside as poorer tests. It grew a conducting nitride in 2 of 10 that did, and only from 450 °C. Of 28 that gave an oxide, another nitride or nothing, it wrongly grew the conductor in 11 (4 with that crowding), and nothing in 14. With O₂ or O₃ as the only co-reactant, all 12 processes of Co, Cu, Ni and W really gave oxides, but it gave the metal in 7. It was off by a mean 122 K (23% of the absolute temperature; +89 K with its sign) in 11 lowest reported temperatures of growth, most of all on the nitrides, against 79 K for guessing their median. In 11 temperatures of decomposition, many only bounds and none on Cu or Ni, it was off by 264 K (51%; +264 K), or 135 K (26%; +84 K) with graphite, against 66 K. Those figures count as 650 °C the 2 that didn't grow below that, and the 7 that didn't decompose (1 with graphite)."], "members": [{"member": "Ni(Me-amd)2", "note": "The precursor's carbon has no sink in the model's main runs, so any that stays shuts the face, and limits the growth by assumption. A lack of deposition by the precursor alone, or a window's upper end, is therefore no sign that it's stable. In the other limit, if its carbon can also become graphite with no barrier, which may be too easy, the precursor alone first goes on depositing at 300 °C in rev-vdW-DF2. Only bare C atoms and chains become graphite, so any other fragments can jam the face, and delay that by over 100 K.", "rev-vdW-DF2": 0.0, "r²SCAN+rVV10": 0.0, "optB88-vdW": 0.0, "RPBE": 0.0}, {"member": "Ni(acac)2", "note": "With no Hubbard U, rev-vdW-DF2 forms NiO from its elements with a static energy of -1.50 eV, 40% less in size than r²SCAN+rVV10's -2.51, so it may miss an oxide. The precursor's carbon has no sink in the model's main runs, so any that stays shuts the face, and limits the growth by assumption. A lack of deposition by the precursor alone, or a window's upper end, is therefore no sign that it's stable. In the other limit, if its carbon can also become graphite with no barrier, which may be too easy, the precursor alone first goes on depositing at 225 °C in rev-vdW-DF2. Only bare C atoms and chains become graphite, so any other fragments can jam the face, and delay that by over 100 K.", "rev-vdW-DF2": 0.0, "r²SCAN+rVV10": 0.0, "optB88-vdW": 0.0, "RPBE": 0.0}, {"member": "Ni(dmap)2", "note": "With no Hubbard U, rev-vdW-DF2 forms NiO from its elements with a static energy of -1.50 eV, 40% less in size than r²SCAN+rVV10's -2.51, so it may miss an oxide. The precursor's carbon has no sink in the model's main runs, so any that stays shuts the face, and limits the growth by assumption. A lack of deposition by the precursor alone, or a window's upper end, is therefore no sign that it's stable. In the other limit, if its carbon can also become graphite with no barrier, which may be too easy, the precursor alone first goes on depositing at 150 °C in rev-vdW-DF2. Only bare C atoms and chains become graphite, so any other fragments can jam the face, and delay that by over 100 K.", "rev-vdW-DF2": 0.0, "r²SCAN+rVV10": 0.0, "optB88-vdW": 0.0, "RPBE": 0.0}, {"member": "Ni(tmeda)Cl2", "note": "The precursor's carbon has no sink in the model's main runs, so any that stays shuts the face, and limits the growth by assumption. A lack of deposition by the precursor alone, or a window's upper end, is therefore no sign that it's stable. In the other limit, if its carbon can also become graphite with no barrier, which may be too easy, the precursor alone first goes on depositing at 500 °C in rev-vdW-DF2. Only bare C atoms and chains become graphite, so any other fragments can jam the face, and delay that by over 100 K. Each functional takes free Ni(tmeda)Cl2 at its own lowest spin, with 0 unpaired electrons in rev-vdW-DF2, but 2 in r²SCAN+rVV10 and 2 in RPBE. On the face they all began from rev-vdW-DF2's spin, so one that favours another may bind it too weakly, by up to several tenths of an eV.", "rev-vdW-DF2": 0.0, "r²SCAN+rVV10": 0.0, "optB88-vdW": 0.0, "RPBE": 0.0}, {"member": "NiCl2", "note": "With shared crowding, 100 K. For this halide the functionals may err downhill. rev-vdW-DF2's enthalpy of NiCl2(g) → Ni(s) + Cl2(g) at 25 °C is 0.29 eV, 63% under CCSD(T)'s 0.78 (which uses the metal's measured sublimation), and optB88-vdW's is near it. So their growth, above all by the precursor alone, may be false or begin too cold. In rev-vdW-DF2 NiCl2's dose is over 10,000 times its vapour pressure at 50 to 275 °C, so it would probably just condense there. The model doesn't let it, so any growth there may be false. At 100 °C in r²SCAN+rVV10 the cycles don't settle, but swing, and their mean is given. Such swings need the model's uniform layer, and may not be real.", "rev-vdW-DF2": 0.0, "r²SCAN+rVV10": 0.0, "optB88-vdW": 0.0, "RPBE": 0.0}], "agreement": {"margin": 25.0, "all methods but RPBE": {"on_each_member's_sign": {"agree": 0, "disagree": 0, "too_close_to_tell": 5}, "on_each_pair's_order": {"agree": 0, "disagree": 0, "too_close_to_tell": 10}}, "all methods": {"on_each_member's_sign": {"agree": 0, "disagree": 0, "too_close_to_tell": 5}, "on_each_pair's_order": {"agree": 0, "disagree": 0, "too_close_to_tell": 10}}, "r²SCAN+rVV10 against rev-vdW-DF2": {"on_each_member's_sign": {"agree": 0, "disagree": 0, "too_close_to_tell": 5}, "on_each_pair's_order": {"agree": 0, "disagree": 0, "too_close_to_tell": 10}, "mean_difference": 0.0, "mean_absolute_difference_as_percent_of_the_mean_size": null, "mean_absolute_difference_in_changes_between_members_as_percent_of_their_mean_size": null}, "optB88-vdW against rev-vdW-DF2": {"on_each_member's_sign": {"agree": 0, "disagree": 0, "too_close_to_tell": 5}, "on_each_pair's_order": {"agree": 0, "disagree": 0, "too_close_to_tell": 10}, "mean_difference": 0.0, "mean_absolute_difference_as_percent_of_the_mean_size": null, "mean_absolute_difference_in_changes_between_members_as_percent_of_their_mean_size": null}, "RPBE against rev-vdW-DF2": {"on_each_member's_sign": {"agree": 0, "disagree": 0, "too_close_to_tell": 5}, "on_each_pair's_order": {"agree": 0, "disagree": 0, "too_close_to_tell": 10}, "mean_difference": 0.0, "mean_absolute_difference_as_percent_of_the_mean_size": null, "mean_absolute_difference_in_changes_between_members_as_percent_of_their_mean_size": null}}}]}